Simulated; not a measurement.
{"title": "Ordered monolayers of R–COOH (R = ethyl) on bare Cu(111)", "method": "Plane-wave PAW DFT in VASP 6.6.1, at 0 K with no vibrations. rev-vdW-DF2 relaxed the structures, and r²SCAN+rVV10, optB88-vdW and BEEF-vdW are single points on those. The three vdW-DFs use VASP's recommended PAW datasets at 500 eV, and r²SCAN+rVV10 harder ones at 600 eV. The single points have real-space projectors, a dipole correction and on a metal a finer mesh of k-points than the relaxations. Smearing is Gaussian, of 0.15 eV on a metal and otherwise 0.03, and energies are extrapolated to none. At each density, rigid molecules with extended chains were packed from random starts, the learned potential PET-MAD-S with D3 relaxed and varied the best of those, and DFT relaxed the lowest few. The free molecule is the lowest of up to four conformers, with its chain extended.", "known_errors": "This kind of calculation missed our marks against measured monolayers, each of which was compared at its measured density, or else at the one with the lowest energy per molecule. For 33 layers the change of work function was off by 0.5 to 0.6 eV (69 to 87%, by the functional), mostly too negative, which is about as poor as guessing one value. Only 8 of those were measured from a clean face, and there rev-vdW-DF2 was off by 0.4 eV (56%). The tilts of 22 were off by 23° (109%), mostly too large. The thicknesses of 13 were off by 18%, and the densities of 18 by 19%, both mostly too small. The energies are unchecked. A second, harder search of 55 random layers found a packing over 0.1 eV lower for 3 of them, by up to 0.3 eV (16%). It moved their changes of work function, which depend strongly on the packing, by about 0.14 eV (12%) on average, and by up to 1.6 eV. Finer k-points moved 16 layers' energies by at most 0.02 eV (0.3% on average). The layer is a perfect crystal with at most three molecules in its cell, on a flat face. So small a cell can space the heads unevenly, which overstates a layer's crowding. A real layer has disordered chains, domains and pinholes, and may rebuild the face, as thiolates do on Cu, Ag and Au by binding adatoms. The search started from the stated form of the head, with acidic protons free to move, so another form may be lower. No barrier to forming the layer, or to its falling apart, was calculated. The energies leave out the entropy that a gas loses on binding, and any solvent, so they don't by themselves say which density forms. ", "face": {"name": "bare Cu(111)", "made": "The slab was cut from the bulk crystal, with 4 atomic layers. The lowest 2 are held at the bulk's places. It keeps the lattice constants of r²SCAN+rVV10, and was relaxed again in each layer's own cell."}, "molecule": {"formula": "C₃H₆O₂", "smiles": "OC(=O)CC", "R": "ethyl"}, "equation": "R–COOH → RCOO* + ½ H₂", "notation": "* marks what is on the face, and a negative energy is downhill from the clean face and the gas. A tilt is from the face's normal, and the thickness runs from the clean face's highest atom to each molecule's highest, both other than H, and is averaged over the cell's molecules. The change of work function is that of the vacuum level over the face, against that under the slab.", "layers": [{"molecules_per_nm²": 5.21, "area_per_molecule_Å²": 19.2, "molecules_in_the_cell": 2, "k_points": "5×10", "energy_of_the_equation_per_molecule_eV": {"rev-vdW-DF2": -0.7, "r²SCAN+rVV10": -0.93, "optB88-vdW": -0.88, "BEEF-vdW": -0.41}, "energy_per_area_in_rev-vdW-DF2_eV_per_nm²": -3.7, "change_of_work_function_eV": {"rev-vdW-DF2": -1.04, "r²SCAN+rVV10": -1.09, "optB88-vdW": -0.98, "BEEF-vdW": -0.85}, "work_function_of_the_clean_slab_eV": {"rev-vdW-DF2": 5.07, "r²SCAN+rVV10": 4.95, "optB88-vdW": 5.08, "BEEF-vdW": 4.99}, "thickness_Å": 4.7, "each_molecule's_bonds_to_the_face_Å": ["O–Cu 1.99, O–Cu 2.02", "O–Cu 1.99, O–Cu 2.01"], "packings_relaxed_with_the_potential": 80, "DFT's_other_packings_above_it_eV_per_molecule": [0.02, 0.08]}, {"molecules_per_nm²": 4.55, "area_per_molecule_Å²": 22.0, "molecules_in_the_cell": 1, "k_points": "8×9", "energy_of_the_equation_per_molecule_eV": {"rev-vdW-DF2": -0.75, "r²SCAN+rVV10": -0.95, "optB88-vdW": -0.93, "BEEF-vdW": -0.52}, "energy_per_area_in_rev-vdW-DF2_eV_per_nm²": -3.4, "change_of_work_function_eV": {"rev-vdW-DF2": -1.07, "r²SCAN+rVV10": -1.12, "optB88-vdW": -1.02, "BEEF-vdW": -0.89}, "work_function_of_the_clean_slab_eV": {"rev-vdW-DF2": 5.06, "r²SCAN+rVV10": 4.94, "optB88-vdW": 5.07, "BEEF-vdW": 4.98}, "thickness_Å": 4.5, "each_molecule's_bonds_to_the_face_Å": ["O–Cu 1.99, O–Cu 2.00"], "packings_relaxed_with_the_potential": 60, "DFT's_other_packings_above_it_eV_per_molecule": [0.01, 0.01]}, {"molecules_per_nm²": 3.64, "area_per_molecule_Å²": 27.4, "molecules_in_the_cell": 1, "k_points": "7×10", "energy_of_the_equation_per_molecule_eV": {"rev-vdW-DF2": -0.7, "r²SCAN+rVV10": -0.91, "optB88-vdW": -0.85, "BEEF-vdW": -0.46}, "energy_per_area_in_rev-vdW-DF2_eV_per_nm²": -2.5, "change_of_work_function_eV": {"rev-vdW-DF2": -1.01, "r²SCAN+rVV10": -1.06, "optB88-vdW": -0.95, "BEEF-vdW": -0.84}, "work_function_of_the_clean_slab_eV": {"rev-vdW-DF2": 5.07, "r²SCAN+rVV10": 4.95, "optB88-vdW": 5.08, "BEEF-vdW": 4.98}, "thickness_Å": 4.3, "each_molecule's_bonds_to_the_face_Å": ["O–Cu 2.00, O–Cu 2.00"], "packings_relaxed_with_the_potential": 58, "DFT's_other_packings_above_it_eV_per_molecule": [0.03, 0.07]}], "between_the_densities": {"molecules_per_nm²_with_the_lowest_energy_per_molecule": {"rev-vdW-DF2": 4.55, "r²SCAN+rVV10": 4.55, "optB88-vdW": 4.55, "BEEF-vdW": 4.55}, "one_density_is_within_0.05_eV_of_the_lowest_in_every_method": true, "energy_of_each_added_molecule_eV": {"from 3.64 to 4.55 per nm²": {"rev-vdW-DF2": -0.9, "r²SCAN+rVV10": -1.1, "optB88-vdW": -1.3, "BEEF-vdW": -0.8}, "from 4.55 to 5.21 per nm²": {"rev-vdW-DF2": -0.4, "r²SCAN+rVV10": -0.8, "optB88-vdW": -0.5, "BEEF-vdW": 0.3}}, "note": "An added molecule's energy is a small difference between two layers, which magnifies their errors several times."}, "structure_of_one_layer": {"molecules_per_nm²": 4.55, "cell_Å": [[-2.518, 4.36, 0.0], [-3.776, -2.18, 0.0], [0.0, 0.0, 30.0]], "atoms_Å": ["Cu -2.52 1.45 1.00 held", "Cu -1.26 0.73 3.06 held", "Cu 0.03 -0.00 5.12", "Cu -5.03 1.49 7.29", "Cu -1.26 -0.73 1.00 held", "Cu -2.52 2.91 3.06 held", "Cu -1.26 2.19 5.15", "Cu -3.74 -0.71 7.13", "Cu -3.78 -0.73 1.00 held", "Cu -2.52 -1.45 3.06 held", "Cu -3.76 2.16 5.18", "Cu -2.48 1.45 7.30", "Cu -5.04 1.45 1.00 held", "Cu -3.78 0.73 3.06 held", "Cu -2.49 0.02 5.13", "Cu -1.23 -0.71 7.15", "O -5.20 1.42 9.27", "C -5.47 0.32 9.85", "O -5.89 -0.74 9.27", "C -5.24 0.23 11.35", "C -4.18 -0.82 11.67", "H -6.20 -0.04 11.82", "H -4.95 1.22 11.72", "H -4.00 -0.88 12.75", "H -4.51 -1.81 11.32", "H -3.23 -0.59 11.16"]}, "run_times": ["rev-vdW-DF2 relaxation of a molecule in VASP, with the learned potential PET-MAD-S choosing the steps, 2 runs (11 atoms): 170 to 171 s each on 32 vCPUs (AMD EPYC, Intel Xeon).", "single points of a molecule in VASP, in rev-vdW-DF2, optB88-vdW, BEEF-vdW (11 atoms): 216 s on 32 vCPUs (AMD EPYC).", "single points of a molecule in VASP, in r²SCAN+rVV10 (11 atoms): 245 s on 32 vCPUs (AMD EPYC).", "rev-vdW-DF2 relaxation of a molecule in VASP, with the learned potential PET-MAD-S choosing the steps (2 atoms): 160 s on 8 vCPUs (AMD EPYC).", "single points of a molecule in VASP, in rev-vdW-DF2, optB88-vdW, BEEF-vdW (2 atoms): 206 s on 8 vCPUs (AMD EPYC).", "single points of a molecule in VASP, in r²SCAN+rVV10 (2 atoms): 183 s on 8 vCPUs (AMD EPYC).", "search over packings with the learned potential PET-MAD-S and D3 (48 atoms): 210 s on 32 vCPUs (Intel Xeon).", "rev-vdW-DF2 relaxation in VASP, with the learned potential PET-MAD-S choosing the steps, 16 runs (16 to 48 atoms): 335 to 3,006 s each on 16 vCPUs (AMD EPYC, Intel Xeon).", "single points in VASP, in rev-vdW-DF2, optB88-vdW, BEEF-vdW, 8 runs (16 to 48 atoms): 885 to 3,519 s each on 16 vCPUs (AMD EPYC, Intel Xeon).", "single points in VASP, in r²SCAN+rVV10, 6 runs (16 to 48 atoms): 574 to 1,637 s each on 32 vCPUs (AMD EPYC, Intel Xeon).", "single points in VASP, in rev-vdW-DF2, with spin, 3 runs (26 to 48 atoms): 549 to 1,360 s each on 16 vCPUs (AMD EPYC).", "search over packings with the learned potential PET-MAD-S and D3, 2 runs (26 to 30 atoms): 111 to 184 s each on 16 vCPUs (AMD EPYC, Intel Xeon)."]}